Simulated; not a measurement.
{"series": "Adsorption of ZrCl4 on bare oxides, beyond DFT", "what_changes": "the oxide", "about": "These values are gathered from the members' own records, and the series may have further members that aren't given here. A pair of members is compared in the methods that have both. The methods disagree on it if two put it in opposite orders, each by more than any stated margin, and it's otherwise too close to tell if one is within that margin. Signs are counted likewise. A percentage is null where the mean size is within the margin. Agreement between methods doesn't show that they're right.", "quantities": [{"quantity": "adsorption energy, in eV", "methods_and_checks": ["Plane-wave PAW DFT, with one adsorbate in a periodic slab's cell. A learned potential proposed the poses, r²SCAN+rVV10 relaxed the best, and the other functionals took its lowest structure, which they relaxed again on metals and left as it was elsewhere, so another form may be lower in them. Each value is for the lowest structure found in which the adsorbate stays whole, counted from the clean slab and the free adsorbate, and is negative for binding. A member that reacted in every start, or in effect in its lowest structure, is missing. Reactions weren't searched for and no barrier was calculated, so a member with no remark on a lower product may be only metastable too. Members can also differ in their cell, as each one's coverage shows, and unlike surfaces in their slab's thickness and in how fully they're ended. The methods beyond DFT are single points on r²SCAN+rVV10's structures. The RPA takes the whole slab and PBEsol's orbitals, and rSE adds renormalised single excitations. A CCSD(T)-corrected value is RPA+rSE's on the slab, or failing that r²SCAN+rVV10's, plus CCSD(T)'s difference from it on a capped cluster."], "members": [{"member": "bare α-Al₂O₃(0001)", "note": "0.7 per nm²; Zr bonded to the surface's O at 2.08 Å; in r²SCAN+rVV10 its class is unchecked against measurements; in RPA+rSE its class is unchecked against measurements", "RPA+rSE": -4.37, "RPA": -4.04, "r²SCAN+rVV10": -4.38, "rev-vdW-DF2": -3.99, "RPBE-D3": -3.77, "HSE06-D3": -4.66, "ωB97M-V": -4.51}, {"member": "bare anatase TiO₂(101)", "note": "0.9 per nm²; Zr bonded to the surface's O at 2.09 Å; in r²SCAN+rVV10 its class is unchecked against measurements; in RPA+rSE its class is unchecked against measurements", "RPA+rSE": -3.21, "RPA": -2.33, "r²SCAN+rVV10": -2.67, "rev-vdW-DF2": -2.14, "RPBE-D3": -1.64, "HSE06-D3": -2.95, "ωB97M-V": -2.76}, {"member": "bare monoclinic HfO₂(-111)", "note": "0.8 per nm²; Zr bonded to the surface's O at 1.99 Å, with 1 Zr–Cl bond much stretched; in r²SCAN+rVV10 its class is unchecked against measurements; its own record has a doubt; in RPA+rSE its class is unchecked against measurements", "RPA+rSE": -3.6, "RPA": -3.28, "r²SCAN+rVV10": -3.5, "rev-vdW-DF2": -2.93, "RPBE-D3": -2.52, "HSE06-D3": -3.76, "ωB97M-V": -3.78}], "agreement": {"margin": 0.05, "all methods": {"on_each_member's_sign": {"agree": 3, "disagree": 0}, "on_each_pair's_order": {"agree": 3, "disagree": 0}}, "RPA against RPA+rSE": {"on_each_member's_sign": {"agree": 3, "disagree": 0}, "on_each_pair's_order": {"agree": 3, "disagree": 0}, "mean_difference": 0.51, "mean_absolute_difference_as_percent_of_the_mean_size": 13.7, "mean_absolute_difference_in_changes_between_members_as_percent_of_their_mean_size": 48.3}, "r²SCAN+rVV10 against RPA+rSE": {"on_each_member's_sign": {"agree": 3, "disagree": 0}, "on_each_pair's_order": {"agree": 3, "disagree": 0}, "mean_difference": 0.21, "mean_absolute_difference_as_percent_of_the_mean_size": 5.8, "mean_absolute_difference_in_changes_between_members_as_percent_of_their_mean_size": 47.4}, "rev-vdW-DF2 against RPA+rSE": {"on_each_member's_sign": {"agree": 3, "disagree": 0}, "on_each_pair's_order": {"agree": 3, "disagree": 0}, "mean_difference": 0.707, "mean_absolute_difference_as_percent_of_the_mean_size": 19.0, "mean_absolute_difference_in_changes_between_members_as_percent_of_their_mean_size": 59.5}, "RPBE-D3 against RPA+rSE": {"on_each_member's_sign": {"agree": 3, "disagree": 0}, "on_each_pair's_order": {"agree": 3, "disagree": 0}, "mean_difference": 1.08, "mean_absolute_difference_as_percent_of_the_mean_size": 29.1, "mean_absolute_difference_in_changes_between_members_as_percent_of_their_mean_size": 83.6}, "HSE06-D3 against RPA+rSE": {"on_each_member's_sign": {"agree": 3, "disagree": 0}, "on_each_pair's_order": {"agree": 3, "disagree": 0}, "mean_difference": -0.0633, "mean_absolute_difference_as_percent_of_the_mean_size": 6.4, "mean_absolute_difference_in_changes_between_members_as_percent_of_their_mean_size": 47.4}, "ωB97M-V against RPA+rSE": {"on_each_member's_sign": {"agree": 3, "disagree": 0}, "on_each_pair's_order": {"agree": 3, "disagree": 0}, "mean_difference": 0.0433, "mean_absolute_difference_as_percent_of_the_mean_size": 6.9, "mean_absolute_difference_in_changes_between_members_as_percent_of_their_mean_size": 54.3}}}]}